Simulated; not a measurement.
{"material": "amorphous Ge₁₈Se₄₅.₉Te₃₆.₁", "family": "chalcogenide glasses", "design": {"Ge": 18, "As": 0, "Sb": 0, "Si": 0, "Ga": 0, "chalcogens": {"Se": 56, "Te": 44}}, "nominal_atomic_percent": {"Ge": 18, "Se": 45.92, "Te": 36.08}, "method": "One small cell of this glass, which a learned potential quenched from the melt. r²SCAN-D3 in the DFT code relaxed the atoms without spin, in a cell whose volume the potential had set, and HSE06 was run on the result. A gap lies between a cell's highest filled and lowest empty levels at Γ. The gap without tail states leaves about four orbitals per hundred atoms out of each band. The formation energy is from the elements' crystals, with no correction. The quench is many orders of magnitude faster than any real melt's, and the glass has no hydrogen or pores, so a deposited film may be denser or lighter. This composition may crystallise or unmix when it is really melted. In tests r²SCAN-D3 lowered the potential's resting cells by 20 to 75 meV/atom, so the potential's structures are approximate.", "check_against_measurements": "None of these values has been checked against measurements.", "atoms_in_the_cell": {"Ge": 15, "Se": 37, "Te": 29}, "shows_crystalline_order": false, "formation_energy_ev_per_atom": -0.054, "r2scan_gap_ev": 0.918, "r2scan_gap_without_tail_states_ev": 1.274, "hse06_gap_ev": 1.289, "hse06_gap_without_tail_states_ev": 1.762, "relaxation": {"converged": true, "steps": 31, "energy_change_ev": -3.088, "largest_force_left_ev_per_angstrom": 0.021}, "structure_from_the_learned_potential": {"cubic_cell_side_angstrom": 14.009, "positions_angstrom": {"Ge": [[12.332, 12.344, 3.042], [0.982, 0.934, 3.71], [8.76, 12.606, 2.704], [7.885, 11.328, 7.239], [13.618, 1.716, 6.922], [10.429, 8.794, 7.086], [6.785, 3.264, 2.12], [4.029, 13.131, 12.121], [6.853, 0.201, 2.513], [0.495, 3.669, 9.176], [0.346, 12.287, 6.107], [11.441, 11.04, 1.135], [6.799, 6.347, 2.189], [5.965, 11.532, 4.251], [4.295, 8.245, 4.228]], "Se": [[2.816, 7.247, 5.803], [6.793, 9.218, 7.325], [11.133, 11.513, 11.183], [12.344, 3.125, 8.379], [1.278, 10.809, 7.742], [6.943, 1.524, 0.513], [0.698, 3.138, 11.476], [2.617, 13.425, 0.012], [1.756, 2.141, 7.867], [8.594, 4.778, 2.371], [2.806, 2.209, 2.756], [5.068, 4.818, 1.594], [7.346, 2.33, 8.685], [12.639, 8.766, 7.985], [13.458, 10.808, 4.47], [2.959, 11.37, 10.932], [4.218, 10.352, 5.299], [12.648, 13.573, 7.17], [10.135, 11.071, 6.506], [9.495, 12.224, 0.479], [12.258, 0.774, 12.838], [7.875, 10.441, 3.372], [1.02, 5.966, 8.918], [4.952, 12.785, 2.516], [6.765, 12.993, 5.945], [6.473, 1.981, 4.087], [10.514, 13.6, 4.001], [4.338, 1.126, 10.851], [12.777, 4.286, 0.522], [13.479, 2.495, 4.684], [7.996, 12.419, 9.368], [12.07, 5.34, 2.446], [6.452, 7.257, 4.367], [1.855, 6.307, 2.15], [2.153, 13.563, 5.246], [13.837, 13.831, 1.948], [10.68, 8.866, 1.795]], "Te": [[10.211, 7.03, 5.162], [3.936, 4.665, 10.67], [11.165, 5.41, 10.742], [6.913, 1.335, 11.029], [6.318, 12.316, 13.069], [3.087, 4.822, 5.128], [3.509, 6.769, 12.379], [5.344, 5.987, 8.705], [3.285, 8.4, 1.837], [13.301, 6.481, 7.093], [5.151, 4.009, 6.787], [9.857, 2.771, 5.636], [12.928, 7.789, 2.351], [7.331, 4.52, 12.301], [13.456, 8.461, 12.532], [6.992, 7.297, 12.023], [9.025, 5.141, 6.778], [13.072, 11.213, 12.93], [2.501, 1.945, 0.251], [9.306, 0.997, 7.705], [7.026, 10.66, 10.999], [3.202, 12.235, 8.562], [8.611, 8.198, 8.879], [7.311, 8.314, 0.553], [0.155, 0.663, 11.162], [1.358, 5.484, 13.761], [10.376, 13.969, 11.313], [10.041, 4.368, 13.016], [10.934, 8.079, 11.45]]}}, "structure_relaxed_by_dft": {"cubic_cell_side_angstrom": 14.009, "positions_angstrom": {"Ge": [[12.043, 12.224, 3.258], [0.622, 0.68, 3.888], [8.561, 12.455, 2.777], [7.929, 11.382, 7.463], [13.385, 1.497, 7.11], [10.333, 8.744, 7.076], [6.694, 3.104, 2.008], [3.85, 13.315, 12.268], [6.63, 14.0, 2.47], [0.508, 3.831, 8.79], [0.154, 12.083, 6.433], [11.234, 10.845, 1.376], [6.682, 6.22, 2.106], [5.906, 11.532, 4.539], [4.24, 8.363, 4.101]], "Se": [[2.42, 7.423, 5.296], [6.75, 9.29, 7.575], [11.255, 11.42, 11.55], [12.279, 3.108, 8.443], [1.121, 10.385, 7.8], [6.967, 1.281, 0.486], [1.085, 3.681, 11.087], [2.601, 13.401, 0.266], [1.624, 2.085, 7.578], [8.47, 4.645, 2.37], [2.354, 2.023, 2.937], [5.038, 4.658, 1.338], [6.575, 1.523, 8.457], [12.354, 8.214, 8.188], [13.017, 10.713, 4.829], [2.279, 11.927, 11.099], [4.314, 10.206, 5.605], [12.699, 13.361, 7.805], [10.111, 11.053, 6.572], [9.273, 11.896, 0.585], [12.783, 0.857, 12.715], [7.767, 10.378, 3.676], [1.089, 6.038, 8.224], [4.714, 12.613, 2.78], [6.622, 12.996, 6.249], [6.289, 1.797, 3.953], [10.24, 13.608, 3.996], [4.242, 1.52, 11.367], [13.789, 4.832, 14.0], [12.854, 1.915, 4.84], [8.181, 12.182, 9.677], [13.255, 5.558, 2.172], [6.212, 7.062, 4.298], [2.281, 7.029, 1.708], [1.873, 13.361, 5.419], [13.673, 13.485, 2.099], [10.866, 8.62, 2.128]], "Te": [[10.101, 7.093, 5.058], [4.586, 5.52, 10.618], [11.324, 5.733, 10.415], [6.758, 1.557, 11.02], [5.881, 11.883, 12.999], [2.542, 4.988, 4.723], [4.345, 7.907, 11.939], [5.596, 5.888, 8.021], [3.49, 9.292, 1.765], [13.261, 6.481, 6.493], [4.337, 3.93, 6.707], [9.283, 2.94, 5.773], [13.434, 8.073, 2.269], [7.729, 4.695, 11.955], [0.624, 8.111, 11.726], [8.171, 7.414, 12.372], [8.957, 5.412, 6.994], [12.911, 11.11, 13.406], [1.769, 1.844, 0.439], [9.137, 1.416, 7.997], [6.256, 10.66, 10.617], [3.291, 11.235, 8.825], [8.637, 8.199, 8.948], [7.434, 8.332, 0.875], [0.848, 1.145, 11.211], [2.037, 6.268, 13.193], [10.829, 0.052, 11.392], [10.41, 3.865, 12.212], [11.877, 7.776, 12.165]]}}, "run_times": ["a learned potential's quench at 0.5 K/ps in LAMMPS, 4 melts to a run, 4 runs (399 to 401 atoms): 6,477 to 6,506 s each on 4 vCPUs (AMD EPYC).", "a learned potential's quench of 6 small cells in LAMMPS (80 atoms): 208 s on 4 vCPUs (AMD EPYC).", "r²SCAN-D3 relaxation, 6 runs (80 to 81 atoms): 347 to 676 s each on 16 vCPUs (Intel Xeon).", "r²SCAN-D3 single point, 6 runs (80 to 81 atoms): 27 to 62 s each on 16 vCPUs (Intel Xeon).", "HSE06 single point, 6 runs (80 to 81 atoms): 268 to 485 s each on 16 vCPUs (AMD EPYC, Intel Xeon)."]}